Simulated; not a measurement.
{"material": "P6₃/mmc WSe₂(0001) on I4/mmm SnF₄(001)", "family": "junctions of semiconductors and insulators", "design": {"substrate": "SnF4", "film": "WSe2", "fit": 1}, "method": "One abrupt interface between two stoichiometric slabs in vacuum, at 0 K, with the film strained to the substrate. Indices are on the axes of each space group's standard setting. Each crystal was relaxed beforehand in r²SCAN+rVV10 in VASP. The learned potential PET-MAD ranked its faces and endings, and with D3 chose the arrangement, and but for magnetic metals and some other magnets set the film's thinning and inner displacements and each slab's far face, which DFT holds as they are. r²SCAN+rVV10 in our DFT code (PAW, 480 eV, dipole correction) relaxed up to 6 Å on each side of the interface, and the same atoms of each slab alone, for up to three pairs of endings. The values are those of the pair with the highest work of separation less the cost of its two cuts, which is the potential's less what the bare slabs gain in DFT. Band edges are those of the unstrained bulk crystals in HSE06, plus any spin–orbit shift from r²SCAN in VASP, lined up by the atoms' potentials in each slab's middle, and followed to the interface along any field there.", "check_against_measurements": {"summary": "The valence offsets were compared with published measurements on 103 pairs, whatever face was measured, and the conduction offsets on 40, many of them derived from measured gaps. They were 0.91 and 0.93 eV off (root mean square). Half of the valence offsets were within 0.38 eV, but 19 missed by over 1 eV, and the worst by 3.9 eV. Sorted afterwards, those with a face that is said to be made neutral by a partly filled plane, or with a warning of a field, did no better than predicting no change, and those with a gap of over 6 eV were about 1.2 eV off. The work and the dipole are unchecked. About a fifth of the library was added after this comparison: most of its magnets, ordered alloys and semimetals, every crystal of over 24 atoms, and those with Pr, Nd or a noble gas.", "properties": {"valence offset": {"bar": "missed, with a mean error in a change of 0.92 eV, against a bar of 0.35 and 1.76 for predicting no change", "least_change_taken_as_resolved": "0.95 eV"}, "conduction offset": {"bar": "missed, with a mean error in a change of 0.70 eV, against a bar of 0.35 and 1.42 for predicting no change", "least_change_taken_as_resolved": "0.95 eV"}}}, "known_limit": "Our DFT code often warns that a k-mesh, which is shifted off Γ, lacks the crystal's symmetry. For 107 bulk crystals with that warning, the HSE06 gaps were within 0.1 eV of VASP's. Its effect on the slabs is untested.", "warnings": ["Nothing tests how far the two crystals would react in time, or whether this interface could be grown. Other faces, endings or oxygen contents can give very different values."], "caution": "Some of these results are doubtful; see the notes after them.", "substrate": {"formula": "SnF4", "space_group": "I4/mmm", "lattice_lengths_A": [4.065, 4.065, 7.606], "face": "(001)", "cells_in_the_ending": 1, "outer_planes_before_relaxing": "F, SnF₂ at 1.9 Å", "on_the_relaxed_bare_face": "each element's outermost atom lies at a depth of 0.0 Å for F and 1.9 Å for Sn", "hse06_gap_eV": 5.54, "r2scan_rvv10_gap_without_spin_orbit_coupling_eV": 4.07, "spin_orbit_coupling_included": true, "bare_ionisation_energy_eV": 12.5, "bare_electron_affinity_eV": 6.96}, "film": {"formula": "WSe2", "space_group": "P6_3/mmc", "lattice_lengths_A": [3.299, 3.299, 13.083], "face": "(0001)", "cells_in_the_ending": 1, "outer_planes_before_relaxing": "Se, W at 1.7 Å", "on_the_relaxed_bare_face": "each element's outermost atom lies at a depth of 0.0 Å for Se and 1.6 Å for W", "note": "The lattice lengths are the unstrained crystal's, and the bare levels the strained film's.", "hse06_gap_eV": 1.42, "r2scan_rvv10_gap_without_spin_orbit_coupling_eV": 1.12, "spin_orbit_coupling_included": true, "bare_ionisation_energy_eV": 5.24, "bare_electron_affinity_eV": 3.82}, "fit": "5 cells of WSe₂(0001) on 3 of SnF₄(001), with [1-100] along [110], in 49.6 Å² and 135 atoms; the film is strained by +4.5% and +0.6% in the plane and −0.8% along its normal", "values": {"valence_offset_eV": 5.26, "conduction_offset_eV": 1.13, "work_of_separation_J_per_m2": 0.24, "shortest_distance_across_A": 3.09, "interface_dipole_eV": -2.0, "alignment": "staggered (type II), with the lower conduction edge in SnF₄ and the higher valence edge in WSe₂"}, "standard_errors": {"valence_offset_eV": 0.2, "conduction_offset_eV": 0.2, "interface_dipole_eV": 0.2}, "definitions": {"valence_offset_eV": "The film's valence edge less the substrate's.", "conduction_offset_eV": "The film's conduction edge less the substrate's.", "work_of_separation_J_per_m2": "The energy to part the interface into two relaxed slabs, with the film still strained.", "shortest_distance_across_A": "The shortest distance between an atom of the substrate and one of the film.", "interface_dipole_eV": "How far joining raises the film's levels against the substrate's, from where a common vacuum level puts them.", "standard_errors": "Rough allowances for tied endings, a field in a slab, charge in r²SCAN's bands or a semimetal's gap on the k-mesh. They aren't statistical, and leave out the method's own error."}, "search": ["the learned potential PET-MAD, with D3's dispersion, relaxed 32 placings, and has a work of separation of 0.37 J/m² for this one", "SnF₄ ends, before relaxing and in one cell of its face, in F, SnF₂ at 1.9 Å", "WSe₂ ends, before relaxing and in one cell of its face, in Se, W at 1.7 Å"], "other_endings": [], "bonding": "shortest distance across 3.09 Å (Se–F, the film's atom first); contacts within 1.17 times their covalent radii and 0.7 Å of both atoms' shortest: none", "structure": {"cell_A": [[4.065, 4.065, 0.0], [-8.129, 4.065, 0.0], [0.0, 0.0, 60.48]], "symbols": "F Sn F F F F Sn F F F F Sn F F F F Sn F F F F Sn F F F F Sn F F F F Sn F F F F Sn F F F F Sn F F F F Sn F F F F Sn F F F F Sn F F F F Sn F F F F Sn F F F F Sn F F F Se W Se Se W Se Se W Se Se W Se Se W Se Se W Se Se W Se Se W Se Se W Se Se W Se Se W Se Se W Se Se W Se Se W Se Se W Se Se W Se Se W Se Se W Se Se W Se Se W Se", "substrate_atoms": 75, "positions_from_the_learned_potential_A": [[-4.08, 4.07, 7.93], [-4.07, 4.06, 9.8], [-4.07, 6.09, 9.79], [-2.04, 4.06, 9.79], [-4.07, 4.07, 11.69], [-2.03, 6.1, 11.83], [-2.03, 6.1, 13.72], [-2.03, 4.06, 13.72], [-4.06, 6.1, 13.72], [-2.03, 6.1, 15.62], [-4.06, 4.06, 15.62], [-4.06, 4.06, 17.52], [-4.06, 6.1, 17.52], [-2.03, 4.06, 17.52], [-4.06, 4.06, 19.42], [-2.03, 6.1, 19.42], [-2.03, 6.1, 21.32], [-2.03, 4.06, 21.32], [-4.06, 6.1, 21.32], [-2.04, 6.09, 23.24], [-4.07, 4.07, 23.28], [-4.07, 4.07, 25.16], [-4.09, 6.11, 25.33], [-2.04, 4.1, 25.28], [-4.1, 4.05, 27.06], [4.05, 4.07, 7.93], [-4.07, 8.13, 9.8], [-0.0, 2.03, 9.79], [-6.1, 4.06, 9.79], [-0.0, 0.0, 11.69], [2.03, 2.03, 11.83], [2.03, 2.03, 13.72], [-6.1, 4.06, 13.72], [0.0, 2.03, 13.72], [2.03, 2.03, 15.62], [0.0, 0.0, 15.62], [0.0, 0.0, 17.52], [0.0, 2.03, 17.52], [-6.1, 4.06, 17.52], [4.06, 4.06, 19.42], [2.03, 2.03, 19.42], [2.03, 2.03, 21.32], [-6.1, 4.06, 21.32], [0.0, 2.03, 21.32], [2.02, 2.02, 23.24], [-4.08, 8.08, 23.25], [-0.01, 0.01, 25.13], [-0.02, 2.04, 25.13], [-6.1, 4.05, 25.24], [0.01, 0.18, 27.02], [-0.01, 4.07, 7.93], [-0.0, 4.06, 9.8], [-0.0, 6.09, 9.79], [2.03, 4.06, 9.79], [-0.0, 4.07, 11.69], [-2.03, 2.03, 11.83], [-2.03, 2.03, 13.72], [2.03, 4.06, 13.72], [-0.0, 6.1, 13.72], [-2.03, 2.03, 15.62], [0.0, 4.06, 15.62], [0.0, 4.06, 17.52], [-0.0, 6.1, 17.52], [2.03, 4.06, 17.52], [-0.0, 4.06, 19.42], [-2.03, 2.03, 19.42], [-2.03, 2.03, 21.32], [2.03, 4.06, 21.32], [-0.0, 6.1, 21.32], [-2.04, 2.04, 23.24], [-0.01, 4.1, 23.24], [-0.0, 4.07, 25.12], [-4.04, 2.03, 25.3], [2.03, 4.05, 25.25], [-0.01, 3.96, 27.02], [1.59, 1.76, 52.55], [-4.65, 5.28, 50.92], [1.59, 1.76, 49.29], [-4.67, 5.25, 45.94], [1.57, 1.74, 44.31], [-4.67, 5.25, 42.67], [1.57, 1.74, 39.46], [-4.67, 5.25, 37.82], [1.57, 1.74, 36.18], [-5.99, 3.92, 32.98], [0.25, 0.41, 31.35], [-5.99, 3.92, 29.72], [-0.85, 4.2, 52.55], [1.04, 3.65, 50.92], [-0.85, 4.2, 49.29], [1.02, 3.62, 45.94], [-0.86, 4.18, 44.31], [1.02, 3.62, 42.67], [-0.87, 4.18, 39.46], [1.02, 3.63, 37.82], [-0.86, 4.18, 36.18], [-0.3, 2.29, 32.98], [-2.18, 2.85, 31.36], [-0.3, 2.29, 29.72], [-1.66, 0.95, 52.55], [0.23, 0.4, 50.92], [-1.66, 0.95, 49.29], [0.21, 0.37, 45.94], [-1.68, 0.92, 44.31], [0.21, 0.37, 42.67], [-1.68, 0.93, 39.46], [0.21, 0.38, 37.82], [-1.68, 0.93, 36.18], [2.95, 3.11, 32.98], [1.06, 3.66, 31.35], [2.95, 3.1, 29.72], [-3.29, 6.64, 52.55], [-1.4, 6.09, 50.92], [-3.29, 6.64, 49.29], [-1.41, 6.06, 45.94], [-3.3, 6.61, 44.31], [-1.42, 6.06, 42.67], [-3.3, 6.62, 39.46], [-1.42, 6.07, 37.82], [-3.3, 6.62, 36.18], [-2.73, 4.74, 32.98], [-4.62, 5.28, 31.35], [-2.72, 4.74, 29.73], [-4.1, 3.39, 52.55], [-2.21, 2.84, 50.92], [-4.1, 3.39, 49.29], [-2.23, 2.81, 45.94], [-4.12, 3.36, 44.31], [-2.23, 2.81, 42.67], [-4.12, 3.37, 39.46], [-2.23, 2.81, 37.82], [-4.12, 3.37, 36.18], [0.52, 5.55, 32.98], [-1.37, 6.1, 31.36], [0.52, 5.55, 29.72]], "relaxed_positions_A": [[-4.08, 4.07, 7.93], [-4.07, 4.06, 9.8], [-4.07, 6.09, 9.79], [-2.04, 4.06, 9.79], [-4.07, 4.07, 11.69], [-2.03, 6.1, 11.83], [-2.03, 6.1, 13.72], [-2.03, 4.06, 13.72], [-4.06, 6.1, 13.72], [-2.03, 6.1, 15.62], [-4.06, 4.06, 15.62], [-4.06, 4.06, 17.52], [-4.06, 6.1, 17.52], [-2.03, 4.06, 17.52], [-4.06, 4.06, 19.42], [-2.03, 6.1, 19.42], [-2.03, 6.1, 21.32], [-2.03, 4.06, 21.32], [-4.06, 6.1, 21.32], [-2.03, 6.1, 23.22], [-4.06, 4.08, 23.26], [-4.07, 4.07, 25.14], [-4.08, 6.1, 25.24], [-2.04, 4.08, 25.21], [-4.1, 4.03, 27.03], [4.05, 4.07, 7.93], [-4.07, 8.13, 9.8], [-0.0, 2.03, 9.79], [-6.1, 4.06, 9.79], [-0.0, 0.0, 11.69], [2.03, 2.03, 11.83], [2.03, 2.03, 13.72], [-6.1, 4.06, 13.72], [0.0, 2.03, 13.72], [2.03, 2.03, 15.62], [0.0, 0.0, 15.62], [0.0, 0.0, 17.52], [0.0, 2.03, 17.52], [-6.1, 4.06, 17.52], [4.06, 4.06, 19.42], [2.03, 2.03, 19.42], [2.03, 2.03, 21.32], [-6.1, 4.06, 21.32], [0.0, 2.03, 21.32], [2.03, 2.03, 23.22], [-4.08, 8.11, 23.25], [-0.0, 0.0, 25.13], [-0.01, 2.04, 25.16], [-6.1, 4.06, 25.18], [0.03, 0.06, 27.02], [-0.01, 4.07, 7.93], [-0.0, 4.06, 9.8], [-0.0, 6.09, 9.79], [2.03, 4.06, 9.79], [-0.0, 4.07, 11.69], [-2.03, 2.03, 11.83], [-2.03, 2.03, 13.72], [2.03, 4.06, 13.72], [0.0, 6.1, 13.72], [-2.03, 2.03, 15.62], [0.0, 4.06, 15.62], [0.0, 4.06, 17.52], [0.0, 6.1, 17.52], [2.03, 4.06, 17.52], [0.0, 4.06, 19.42], [-2.03, 2.03, 19.42], [-2.03, 2.03, 21.32], [2.03, 4.06, 21.32], [0.0, 6.1, 21.32], [-2.03, 2.03, 23.22], [-0.0, 4.08, 23.25], [-0.0, 4.07, 25.13], [-4.05, 2.03, 25.2], [2.03, 4.06, 25.22], [-0.01, 4.04, 27.02], [1.57, 1.72, 52.61], [-4.67, 5.24, 50.98], [1.57, 1.72, 49.34], [-4.68, 5.21, 46.0], [1.56, 1.69, 44.36], [-4.68, 5.21, 42.73], [1.56, 1.7, 39.52], [-4.68, 5.21, 37.88], [1.56, 1.7, 36.24], [-5.99, 3.93, 32.98], [0.25, 0.41, 31.34], [-5.99, 3.93, 29.71], [-0.86, 4.16, 52.61], [1.02, 3.61, 50.98], [-0.86, 4.16, 49.34], [1.01, 3.58, 46.0], [-0.88, 4.13, 44.36], [1.01, 3.58, 42.73], [-0.88, 4.14, 39.52], [1.01, 3.59, 37.88], [-0.88, 4.14, 36.24], [-0.29, 2.3, 32.98], [-2.18, 2.86, 31.34], [-0.29, 2.3, 29.71], [-1.68, 0.91, 52.61], [0.21, 0.36, 50.98], [-1.68, 0.91, 49.34], [0.19, 0.33, 46.0], [-1.7, 0.88, 44.36], [0.19, 0.33, 42.73], [-1.7, 0.89, 39.52], [0.19, 0.33, 37.88], [-1.7, 0.89, 36.24], [2.95, 3.11, 32.97], [1.07, 3.67, 31.34], [2.95, 3.11, 29.71], [-3.3, 6.6, 52.61], [-1.42, 6.05, 50.98], [-3.3, 6.6, 49.34], [-1.43, 6.02, 46.0], [-3.32, 6.57, 44.36], [-1.43, 6.02, 42.73], [-3.32, 6.58, 39.52], [-1.43, 6.02, 37.88], [-3.32, 6.58, 36.24], [-2.73, 4.74, 32.98], [-4.62, 5.29, 31.34], [-2.72, 4.75, 29.71], [-4.12, 3.35, 52.61], [-2.23, 2.8, 50.98], [-4.12, 3.35, 49.34], [-2.24, 2.77, 46.0], [-4.13, 3.32, 44.36], [-2.25, 2.77, 42.73], [-4.14, 3.32, 39.52], [-2.25, 2.77, 37.88], [-4.13, 3.32, 36.24], [0.52, 5.56, 32.98], [-1.37, 6.11, 31.35], [0.52, 5.56, 29.71]], "largest_force_eV_per_A": 0.022}, "notes_on_the_results": {"warnings": ["The slab of SnF₄ carries a field, by which its levels are put 0.13 eV lower at the interface than in its middle. The values are less sure for that.", "In r²SCAN's narrower gaps the two crystals' bands overlap, so charge that passes between them may make the offsets too small.", "The joined cell has rearranged, moving an atom of Se in WSe₂ by 1.8 Å, and another search could end elsewhere.", "Alone, the slab of WSe₂ has rearranged, moving an atom of W by 1.9 Å, much as in the joined cell. Its bare levels are that slab's, and the work is measured against it."]}, "run_times": ["structure search with the learned potential PET-MAD and D3 (135 atoms): 366 s on 16 vCPUs (AMD EPYC).", "r²SCAN+rVV10 potentials and edges of a bulk crystal in our DFT code, 2 runs (5 to 6 atoms): 5 to 6 s each on 16 vCPUs (AMD EPYC).", "HSE06 band edges of a bulk crystal in our DFT code, 2 runs (5 to 6 atoms): 6 to 15 s each on 16 vCPUs (AMD EPYC).", "r²SCAN+rVV10 relaxation of a slab in our DFT code, 3 runs (60 to 135 atoms): 47 to 302 s each on 16 vCPUs (AMD EPYC, Intel Xeon).", "r²SCAN+rVV10 single point of a slab in our DFT code, 3 runs (60 to 135 atoms): 32 to 203 s each on 16 vCPUs (AMD EPYC)."]}